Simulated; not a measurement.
{"series": "Adsorption of the compounds MCl3 on hydroxylated bixbyite In₂O₃(111), with 3.4 bridging OH per nm²", "what_changes": "the central atom M", "about": "These values are gathered from the members' own records, and the series may have further members that aren't given here. A pair of members is compared in the methods that have both. The methods disagree on it if two put it in opposite orders, each by more than any stated margin, and it's otherwise too close to tell if one is within that margin. Signs are counted likewise. A percentage is null where the mean size is within the margin. Agreement between methods doesn't show that they're right.", "quantities": [{"quantity": "adsorption energy, in eV", "methods_and_checks": ["Plane-wave PAW DFT, with one adsorbate in a periodic slab's cell. A learned potential proposed the poses, r²SCAN+rVV10 relaxed the best, and the other functionals took its lowest structure, which they relaxed again on metals and left as it was elsewhere, so another form may be lower in them. Each value is for the lowest structure found in which the adsorbate stays whole, counted from the clean slab and the free adsorbate, and is negative for binding. A member that reacted in every start, or in effect in its lowest structure, is missing. Reactions weren't searched for and no barrier was calculated, so a member with no remark on a lower product may be only metastable too. Members can also differ in their cell, as each one's coverage shows, and unlike surfaces in their slab's thickness and in how fully they're ended."], "members": [{"member": "BCl3", "note": "0.6 per nm²; B bonded to the surface's O at 1.41 Å, hydrogen-bonded; its class is unchecked against measurements", "r²SCAN+rVV10": -2.49, "rev-vdW-DF2": -2.11, "RPBE-D3": -1.9, "HSE06-D3": -2.6, "ωB97M-V": -2.58}, {"member": "AlCl3", "note": "0.6 per nm²; Al bonded to the surface's O at 1.76 Å, hydrogen-bonded; counted from the monomer, though its vapour can be largely dimers; the search also met a lower product of a reaction, at -3.80 eV in r²SCAN+rVV10; its class is unchecked against measurements", "r²SCAN+rVV10": -3.27, "rev-vdW-DF2": -2.82, "RPBE-D3": -2.66, "HSE06-D3": -3.43, "ωB97M-V": -3.32}, {"member": "GaCl3", "note": "0.6 per nm²; Ga bonded to the surface's O at 1.85 Å, hydrogen-bonded; counted from the monomer, though its vapour can be largely dimers; its class is unchecked against measurements", "r²SCAN+rVV10": -2.78, "rev-vdW-DF2": -2.3, "RPBE-D3": -2.14, "HSE06-D3": -2.89, "ωB97M-V": -2.79}, {"member": "InCl3", "note": "0.6 per nm²; In bonded to the surface's O at 2.18 Å, hydrogen-bonded; counted from the monomer, though its vapour can be largely dimers; its class is unchecked against measurements", "r²SCAN+rVV10": -2.83, "rev-vdW-DF2": -2.25, "RPBE-D3": -1.98, "HSE06-D3": -2.81, "ωB97M-V": -2.74}], "agreement": {"margin": 0.05, "all methods": {"on_each_member's_sign": {"agree": 4, "disagree": 0}, "on_each_pair's_order": {"agree": 5, "disagree": 0, "too_close_to_tell": 1}}, "rev-vdW-DF2 against r²SCAN+rVV10": {"on_each_member's_sign": {"agree": 4, "disagree": 0}, "on_each_pair's_order": {"agree": 5, "disagree": 0, "too_close_to_tell": 1}, "mean_difference": 0.473, "mean_absolute_difference_as_percent_of_the_mean_size": 16.6, "mean_absolute_difference_in_changes_between_members_as_percent_of_their_mean_size": 26.4}, "RPBE-D3 against r²SCAN+rVV10": {"on_each_member's_sign": {"agree": 4, "disagree": 0}, "on_each_pair's_order": {"agree": 5, "disagree": 0, "too_close_to_tell": 1}, "mean_difference": 0.672, "mean_absolute_difference_as_percent_of_the_mean_size": 23.7, "mean_absolute_difference_in_changes_between_members_as_percent_of_their_mean_size": 33.9}, "HSE06-D3 against r²SCAN+rVV10": {"on_each_member's_sign": {"agree": 4, "disagree": 0}, "on_each_pair's_order": {"agree": 5, "disagree": 0, "too_close_to_tell": 1}, "mean_difference": -0.09, "mean_absolute_difference_as_percent_of_the_mean_size": 3.5, "mean_absolute_difference_in_changes_between_members_as_percent_of_their_mean_size": 22.6}, "ωB97M-V against r²SCAN+rVV10": {"on_each_member's_sign": {"agree": 4, "disagree": 0}, "on_each_pair's_order": {"agree": 5, "disagree": 0, "too_close_to_tell": 1}, "mean_difference": -0.015, "mean_absolute_difference_as_percent_of_the_mean_size": 2.1, "mean_absolute_difference_in_changes_between_members_as_percent_of_their_mean_size": 24.3}}}]}